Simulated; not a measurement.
{"formula": "Hf3Ni2Cu4", "space_group": "P-62m", "property": "orbital make-up of the electronic states", "method": {"name": "r²SCAN, with Löwdin's projections of the states", "program": "our DFT code", "known_error": "In our tests on 61 crystals, our DFT code and VASP agreed within 0.05 eV on a centre and 1 point on a share nine times in ten, but another choice of orbitals often changes a share by 10 to 60% of itself, and typically moves a centre by 0.1 eV, or by 0.3 for an early metal's d and 0.7 for a metal's p."}, "notes": ["Our DFT code projects the states on free atoms' orbitals, made orthogonal by Löwdin's method, and our own script averages over energy, so counts and shares are approximate.", "A shell's centre is the mean energy of the middle 80% of its filled states, over all its element's atoms, and its marks are the means around their 10% and 90% points. Its count includes its share of the bonds, so a formally empty shell has one too.", "Energies are from the Fermi level, and states are counted down to −12 eV, or −17 for Hf 5d. A shell may have gaps between its marks, so its centre is a mean and needn't be a level. Weight in a distant band can pull a mark far out, and the centre too.", "Densities of states are of both spins, and are converged to about 5%, except beside narrow peaks and in dips. Those at the Fermi level are averaged over about 0.1 eV, so beside a steep edge they take in its tail.", "The rest of the states lies in shells that aren't named, such as most elements' outer s, or in no orbital, as between the atoms. Most metals' empty p shells aren't projected on, so their neighbours' counts and shares take in part of that weight.", "These states are calculated without spin–orbit coupling, which would split Hf 5d."], "structure": {"cell": {"a": 6.74, "c": 3.334}, "sites": [["Hf", "3f", 0.4092, 0, 0], ["Ni", "2d", "1/3", "2/3", 0.5], ["Cu", "1a", 0, 0, 0], ["Cu", "3g", 0.7408, 0, 0.5]], "relaxed_in": "r²SCAN", "starting_structure": "a guess, made by putting other elements into another crystal's structure, and relaxing or resizing it with learned potentials"}, "values": {"filled_shells": {"Hf 5d": {"electrons_per_atom": 3.2, "centre_eV": -2.6, "lower_mark_eV": -5.0, "upper_mark_eV": -0.3}, "Ni 3d": {"electrons_per_atom": 8.8, "centre_eV": -2.45, "lower_mark_eV": -3.8, "upper_mark_eV": -1.4}, "Cu 3d": {"electrons_per_atom": 9.7, "centre_eV": -3.35, "lower_mark_eV": -4.5, "upper_mark_eV": -2.1}}, "states_at_the_fermi_level_per_eV_per_atom": 0.5, "mean_states_per_eV_per_atom_in_ranges_from_the_fermi_level": {"−1.5 to 0 eV": 0.59, "−0.3 to 0 eV": 0.56, "0 to 0.3 eV": 0.57, "0 to 1.5 eV": 0.58}, "shares_at_the_fermi_level_percent": {"Hf 5d": 53, "Ni 3d": 11, "Cu 3d": 7, "the rest": 29}, "states_at_the_fermi_level_per_eV_per_atom_of_its_element": {"Hf 5d": 0.8, "Ni 3d": 0.25, "Cu 3d": 0.08}}, "ground_state": {"method": "r²SCAN", "program": "our DFT code", "energy_above_hull_meV_per_atom": 8, "magnetic_order": "none"}, "notes_on_the_results": {"notes": ["Within 1.5 eV of the Fermi level the density of states, per eV and atom and averaged over about 0.1 eV, is highest (0.79) at +0.55 eV. Within 1.5 eV of the Fermi level it is lowest (0.19) at the upper end of that range."]}, "run_times": {"this_property": ["Our DFT code, r²SCAN single point with density of states (9 atoms, 396 k-points, 2,420-point k-mesh for the density of states): 2.2 min on 4 vCPUs (AMD EPYC)."]}}